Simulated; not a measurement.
{"material": "Pnma K₂SO₄(001) on I-42m Zr₃GeO₈(101)", "family": "junctions of semiconductors and insulators", "design": {"substrate": "Zr3GeO8", "film": "K2SO4", "fit": 1}, "method": "One abrupt interface between two stoichiometric slabs in vacuum, at 0 K, with the film strained to the substrate. Indices are on the axes of each space group's standard setting. Each crystal was relaxed beforehand in r²SCAN+rVV10 in VASP. The learned potential PET-MAD ranked its faces and endings, and with D3 chose the arrangement, and but for magnetic metals and some other magnets set the film's thinning and inner displacements and each slab's far face, which DFT holds as they are. r²SCAN+rVV10 in our DFT code (PAW, 480 eV, dipole correction) relaxed up to 6 Å on each side of the interface, and the same atoms of each slab alone, for up to three pairs of endings. The values are those of the pair with the highest work of separation less the cost of its two cuts, which is the potential's less what the bare slabs gain in DFT. Band edges are those of the unstrained bulk crystals in HSE06, plus any spin–orbit shift from r²SCAN in VASP, lined up by the atoms' potentials in each slab's middle, and followed to the interface along any field there.", "check_against_measurements": {"summary": "The valence offsets were compared with published measurements on 103 pairs, whatever face was measured, and the conduction offsets on 40, many of them derived from measured gaps. They were 0.91 and 0.93 eV off (root mean square). Half of the valence offsets were within 0.38 eV, but 19 missed by over 1 eV, and the worst by 3.9 eV. Sorted afterwards, those with a face that is said to be made neutral by a partly filled plane, or with a warning of a field, did no better than predicting no change, and those with a gap of over 6 eV were about 1.2 eV off. The work and the dipole are unchecked. About a fifth of the library was added after this comparison: most of its magnets, ordered alloys and semimetals, every crystal of over 24 atoms, and those with Pr, Nd or a noble gas.", "properties": {"valence offset": {"bar": "missed, with a mean error in a change of 0.92 eV, against a bar of 0.35 and 1.76 for predicting no change", "least_change_taken_as_resolved": "0.95 eV"}, "conduction offset": {"bar": "missed, with a mean error in a change of 0.70 eV, against a bar of 0.35 and 1.42 for predicting no change", "least_change_taken_as_resolved": "0.95 eV"}}}, "known_limit": "Our DFT code often warns that a k-mesh, which is shifted off Γ, lacks the crystal's symmetry. For 107 bulk crystals with that warning, the HSE06 gaps were within 0.1 eV of VASP's. Its effect on the slabs is untested.", "warnings": ["Only those faces of K₂SO₄ that have small cells were tried, so it may have one of lower energy.", "Nothing tests how far the two crystals would react in time, or whether this interface could be grown. Other faces, endings or oxygen contents can give very different values."], "caution": "Some of these results are doubtful; see the notes after them.", "substrate": {"formula": "Zr3GeO8", "space_group": "I-42m", "lattice_lengths_A": [5.009, 5.009, 10.454], "face": "(101)", "cells_in_the_ending": 1, "outer_planes_before_relaxing": "ZrO, O₂ at 0.8 Å, Ge at 1.4 Å, O₂ at 2.0 Å", "on_the_relaxed_bare_face": "each element's outermost atom lies at a depth of 0.0 Å for O, 0.6 Å for Zr and 1.2 Å for Ge", "hse06_gap_eV": 5.72, "r2scan_rvv10_gap_without_spin_orbit_coupling_eV": 4.58, "spin_orbit_coupling_included": true, "bare_ionisation_energy_eV": 7.28, "bare_electron_affinity_eV": 1.57}, "film": {"formula": "K2SO4", "space_group": "Pnma", "lattice_lengths_A": [7.375, 5.676, 9.922], "face": "(001)", "cells_in_the_ending": 1, "outer_planes_before_relaxing": "K, O₂ at 0.5 Å, KSO₂ at 1.2 Å, KSO₂ at 2.8 Å", "on_the_relaxed_bare_face": "each element's outermost atom lies at a depth of 0.0 Å for K, 0.4 Å for O and 1.0 Å for S", "note": "The lattice lengths are the unstrained crystal's, and the bare levels the strained film's.", "hse06_gap_eV": 7.58, "r2scan_rvv10_gap_without_spin_orbit_coupling_eV": 6.41, "spin_orbit_coupling_included": false, "bare_ionisation_energy_eV": 6.42, "bare_electron_affinity_eV": -1.16}, "fit": "2 cells of K₂SO₄(001) on 3 of Zr₃GeO₈(101), with [1-10] along [1-3-1], in 87.1 Å² and 256 atoms; the film is strained by +2.1% and +1.9% in the plane and −1.1% along its normal", "values": {"valence_offset_eV": -0.9, "conduction_offset_eV": 0.97, "work_of_separation_J_per_m2": 0.92, "shortest_distance_across_A": 2.22, "interface_dipole_eV": -1.76, "alignment": "straddling (type I), with the lower conduction edge in Zr₃GeO₈ and the higher valence edge in Zr₃GeO₈"}, "standard_errors": {}, "definitions": {"valence_offset_eV": "The film's valence edge less the substrate's.", "conduction_offset_eV": "The film's conduction edge less the substrate's.", "work_of_separation_J_per_m2": "The energy to part the interface into two relaxed slabs, with the film still strained.", "shortest_distance_across_A": "The shortest distance between an atom of the substrate and one of the film.", "interface_dipole_eV": "How far joining raises the film's levels against the substrate's, from where a common vacuum level puts them."}, "search": ["the learned potential PET-MAD, with D3's dispersion, relaxed 96 placings of 3 pairs of endings, and has a work of separation of 0.97 J/m² for this one", "Zr₃GeO₈ ends, before relaxing and in one cell of its face, in ZrO, O₂ at 0.8 Å, Ge at 1.4 Å, O₂ at 2.0 Å", "K₂SO₄ ends, before relaxing and in one cell of its face, in K, O₂ at 0.5 Å, KSO₂ at 1.2 Å, KSO₂ at 2.8 Å"], "other_endings": ["in the same DFT with Zr₃GeO₈ ending in ZrO, O at 0.3 Å, ZrO at 1.2 Å, O₂ at 1.8 Å, which ranks 0.23 J/m² behind: valence offset −0.62 eV, conduction offset +1.24 eV, dipole −1.65 eV and work of separation 0.70 J/m², with a bare ionisation energy of 7.44 eV for Zr₃GeO₈ and O–Zr nearest across (its joined cell's furthest atom, of O, moved 1.60 Å; less sure, for a rearranged joined cell)", "in the same DFT with Zr₃GeO₈ ending in O, ZrO at 0.6 Å, ZrO at 1.5 Å, O at 1.8 Å (the cut goes through a plane of O₂, and leaves it partly filled, with O), which ranks 0.33 J/m² behind: valence offset −1.01 eV, conduction offset +0.86 eV, dipole −2.32 eV and work of separation 0.77 J/m², with a bare ionisation energy of 7.73 eV for Zr₃GeO₈ and O–Zr nearest across (its joined cell's furthest atom, of O, moved 1.34 Å; less sure, for a rearranged joined cell)"], "bonding": "shortest distance across 2.22 Å (O–Zr, the film's atom first); contacts within 1.17 times their covalent radii and 0.7 Å of both atoms' shortest: O–Zr 4.6 per nm² at 2.22–2.39 Å, K–O 10.3 per nm² at 2.52–3.03 Å, S–Zr 1.1 per nm² at 2.98 Å", "structure": {"cell_A": [[7.513, 5.796, 0.0], [-7.513, 5.796, 0.0], [0.0, 0.0, 51.2]], "symbols": "O Zr O O Zr O O Ge O O Zr O O Zr O O Zr O O Ge O O Zr O O Zr O O Zr O O Ge O O Zr O O Zr O O Zr O O Ge O O Zr O O Zr O O Zr O O Ge O O Zr O O Zr O O Zr O O Ge O O Zr O O Zr O O Zr O O Ge O O Zr O O Zr O O Zr O O Ge O O Zr O O Zr O O Zr O O Ge O O Zr O O Zr O O Zr O O Ge O O Zr O O Zr O O Zr O O Ge O O Zr O O Zr O O Zr O O Ge O O Zr O K O O K O S O O S O K O O K K O O K O S O O S O K O O K K O O K O S O O S O K O O K K O O K O S O O S O K O O K K O O K O S O O S O K O O K K O O K O S O O S O K O O K K O O K O S O O S O K O O K K O O K O S O O S O K O O K", "substrate_atoms": 144, "positions_from_the_learned_potential_A": [[-1.04, 7.32, 6.63], [2.79, 8.81, 7.3], [-4.06, 4.84, 6.97], [1.18, 10.21, 7.97], [-0.04, 6.25, 8.0], [1.57, 7.55, 8.46], [-1.07, 8.64, 8.93], [0.1, 9.93, 9.32], [-3.53, 5.36, 9.88], [-0.98, 6.18, 9.89], [2.49, 7.44, 10.4], [1.12, 9.4, 10.66], [-4.05, 3.16, 11.43], [-4.99, 5.1, 11.56], [0.98, 7.02, 11.71], [-1.44, 6.56, 12.44], [-0.0, 8.54, 12.67], [1.52, 9.82, 13.15], [-3.57, 4.87, 13.24], [2.5, 6.18, 13.8], [1.44, 7.49, 14.36], [-0.99, 8.34, 14.46], [2.5, 9.62, 14.93], [-1.44, 5.8, 15.17], [-4.02, 5.34, 15.89], [-0.0, 7.26, 16.06], [0.99, 9.19, 16.23], [3.57, 8.73, 16.95], [-0.0, 10.7, 17.19], [-0.99, 6.19, 17.67], [1.44, 7.04, 17.76], [2.5, 8.35, 18.32], [1.47, 9.66, 18.92], [-3.45, 4.71, 19.0], [-0.06, 6.04, 19.44], [-1.37, 7.97, 19.62], [0.99, 7.53, 20.43], [0.03, 9.49, 20.65], [-6.59, 5.63, 20.79], [-3.94, 4.97, 21.48], [2.57, 6.91, 21.49], [-0.95, 8.21, 22.1], [1.35, 9.34, 22.44], [-4.87, 4.77, 23.0], [-0.43, 6.06, 23.64], [2.17, 7.08, 23.48], [0.29, 7.99, 23.69], [-3.95, 3.81, 24.14], [1.46, 1.52, 6.63], [-2.21, 8.81, 7.3], [5.96, 4.84, 6.97], [3.69, 4.41, 7.97], [-5.05, 6.25, 8.0], [-3.44, 7.55, 8.46], [1.43, 2.84, 8.93], [2.61, 4.14, 9.32], [6.49, 5.36, 9.88], [-5.99, 6.18, 9.89], [-2.52, 7.44, 10.4], [3.62, 3.61, 10.66], [-1.54, 8.96, 11.43], [5.02, 5.1, 11.56], [-4.03, 7.02, 11.71], [-6.44, 6.56, 12.44], [2.5, 2.74, 12.67], [4.02, 4.03, 13.15], [-1.07, 10.67, 13.24], [-2.5, 6.18, 13.8], [-3.57, 7.49, 14.36], [1.52, 2.54, 14.46], [-2.5, 9.62, 14.93], [-6.44, 5.8, 15.17], [5.99, 5.34, 15.89], [-5.01, 7.26, 16.06], [3.49, 3.39, 16.23], [-1.44, 8.73, 16.95], [2.5, 4.91, 17.19], [-5.99, 6.19, 17.67], [-3.57, 7.04, 17.76], [-2.5, 8.35, 18.32], [3.93, 3.85, 18.85], [-0.97, 10.52, 19.04], [-5.07, 6.0, 19.5], [1.26, 2.21, 19.52], [-3.94, 7.48, 20.45], [2.52, 3.57, 20.55], [3.72, 5.39, 20.83], [6.27, 5.03, 21.97], [-2.56, 6.97, 21.81], [1.54, 2.38, 22.08], [3.98, 3.23, 22.6], [5.24, 4.34, 23.27], [-6.04, 6.04, 23.53], [-3.52, 6.6, 23.52], [2.48, 2.13, 23.85], [-1.18, 9.33, 24.44], [3.97, 7.32, 6.63], [0.29, 3.01, 7.3], [0.95, 4.84, 6.97], [-1.32, 4.41, 7.97], [4.97, 6.25, 8.0], [-0.93, 1.76, 8.46], [-3.57, 2.84, 8.93], [-2.4, 4.14, 9.32], [1.48, 5.36, 9.88], [4.03, 6.18, 9.89], [-0.01, 1.65, 10.4], [-1.39, 3.61, 10.66], [0.96, 3.16, 11.43], [0.01, 5.1, 11.56], [-1.52, 1.23, 11.71], [3.57, 6.56, 12.44], [-2.5, 2.74, 12.67], [-0.99, 4.03, 13.15], [1.44, 4.87, 13.24], [-0.0, 0.39, 13.8], [-1.07, 1.69, 14.36], [4.02, 8.34, 14.46], [-0.0, 3.82, 14.93], [3.57, 5.8, 15.17], [0.99, 5.34, 15.89], [5.01, 7.26, 16.06], [-1.52, 3.39, 16.23], [1.07, 2.93, 16.95], [-2.5, 4.91, 17.19], [4.02, 6.19, 17.67], [-1.07, 1.24, 17.76], [-0.0, 2.55, 18.32], [-1.04, 3.85, 18.91], [1.56, 4.8, 19.04], [5.04, 6.01, 19.4], [3.59, 7.89, 19.66], [-1.4, 1.62, 20.43], [-2.42, 3.6, 20.61], [-1.46, 5.55, 20.83], [1.31, 5.07, 21.61], [-0.22, 1.23, 22.09], [4.18, 8.05, 22.05], [-0.91, 3.45, 22.14], [0.22, 4.55, 22.92], [4.27, 5.56, 24.04], [-1.21, 1.51, 23.89], [4.3, 7.64, 24.0], [1.06, 3.74, 24.23], [4.92, 5.4, 44.57], [-0.62, 7.08, 44.16], [-0.63, 9.51, 44.14], [1.96, 8.3, 43.55], [-2.67, 8.28, 43.65], [-1.19, 8.29, 43.52], [-5.0, 5.42, 43.43], [-0.79, 8.28, 42.08], [-4.65, 5.4, 41.98], [-3.18, 5.35, 41.81], [-0.41, 11.19, 41.83], [-5.19, 6.63, 41.34], [-5.26, 4.21, 41.34], [-3.05, 2.56, 40.74], [0.72, 8.26, 39.79], [5.96, 6.62, 39.26], [-1.34, 9.99, 39.28], [-4.21, 5.49, 38.68], [-6.97, 5.59, 38.63], [6.59, 5.45, 38.59], [3.08, 8.44, 38.42], [6.09, 5.4, 37.19], [2.58, 8.38, 37.02], [1.11, 8.24, 36.98], [-1.64, 8.35, 36.93], [3.21, 7.22, 36.35], [-4.52, 3.84, 36.34], [-6.6, 5.51, 35.82], [4.67, 5.51, 34.88], [-0.54, 7.22, 34.35], [-0.76, 9.64, 34.37], [2.12, 8.35, 33.77], [-2.64, 8.24, 33.73], [-1.17, 8.38, 33.68], [-5.18, 5.39, 33.51], [-0.68, 8.44, 32.28], [-4.68, 5.45, 32.11], [-3.21, 5.59, 32.07], [7.05, 5.48, 32.02], [-5.31, 6.62, 31.44], [-5.09, 4.2, 31.42], [-2.99, 2.5, 30.91], [0.61, 8.32, 30.01], [6.01, 6.61, 29.58], [-1.54, 9.98, 29.62], [-4.26, 5.36, 28.93], [0.35, 11.15, 28.66], [6.39, 5.38, 28.83], [2.08, 7.78, 27.95], [5.69, 5.35, 27.53], [2.34, 8.48, 26.68], [1.12, 8.28, 25.79], [-1.65, 8.31, 26.95], [3.52, 7.76, 26.07], [-4.93, 4.09, 26.84], [0.18, 11.16, 25.77], [-2.59, 5.4, 44.57], [-0.62, 1.29, 44.16], [-0.63, 3.72, 44.14], [1.96, 2.51, 43.55], [-2.67, 2.49, 43.65], [-1.19, 2.49, 43.52], [2.51, 5.42, 43.43], [-0.79, 2.48, 42.08], [2.87, 5.4, 41.98], [4.34, 5.35, 41.81], [-0.41, 5.39, 41.83], [2.33, 6.63, 41.34], [2.25, 4.21, 41.34], [-3.05, 8.36, 40.74], [0.72, 2.47, 39.79], [-1.55, 6.62, 39.26], [-1.34, 4.2, 39.28], [3.3, 5.49, 38.68], [0.54, 5.59, 38.63], [-0.93, 5.45, 38.59], [3.08, 2.64, 38.42], [-1.42, 5.4, 37.19], [2.58, 2.59, 37.02], [1.11, 2.45, 36.98], [-1.64, 2.55, 36.93], [-4.3, 7.22, 36.35], [2.99, 3.84, 36.34], [0.91, 5.51, 35.82], [-2.84, 5.51, 34.88], [-0.54, 1.42, 34.35], [-0.76, 3.84, 34.37], [2.12, 2.55, 33.77], [-2.64, 2.44, 33.73], [-1.17, 2.59, 33.68], [2.33, 5.39, 33.51], [-0.68, 2.64, 32.28], [2.83, 5.45, 32.11], [4.3, 5.59, 32.07], [-0.46, 5.48, 32.02], [2.2, 6.62, 31.44], [2.42, 4.2, 31.42], [-3.03, 8.24, 30.92], [0.64, 2.58, 29.83], [-1.64, 6.6, 29.33], [-1.64, 4.21, 28.87], [3.13, 5.44, 28.91], [0.42, 5.35, 29.44], [-0.87, 5.48, 28.72], [-4.18, 7.72, 27.88], [-0.64, 5.77, 27.29], [2.55, 2.54, 26.8], [1.64, 3.54, 27.39], [-0.91, 3.41, 26.11], [1.78, 1.54, 26.0], [3.45, 3.16, 25.77], [2.0, 5.55, 25.69]], "relaxed_positions_A": [[-1.04, 7.32, 6.63], [2.79, 8.81, 7.3], [-4.06, 4.84, 6.97], [1.18, 10.21, 7.97], [-0.04, 6.25, 8.0], [1.57, 7.55, 8.46], [-1.07, 8.64, 8.93], [0.1, 9.93, 9.32], [-3.53, 5.36, 9.88], [-0.98, 6.18, 9.89], [2.49, 7.44, 10.4], [1.12, 9.4, 10.66], [-4.05, 3.16, 11.43], [-4.99, 5.1, 11.56], [0.98, 7.02, 11.71], [-1.44, 6.56, 12.44], [0.0, 8.54, 12.67], [1.52, 9.82, 13.15], [-3.57, 4.87, 13.24], [2.5, 6.18, 13.8], [1.44, 7.49, 14.36], [-0.99, 8.34, 14.46], [2.5, 9.62, 14.93], [-1.44, 5.8, 15.17], [-4.02, 5.34, 15.89], [0.0, 7.26, 16.06], [0.99, 9.19, 16.23], [3.57, 8.73, 16.95], [0.0, 10.7, 17.19], [-0.99, 6.19, 17.67], [1.44, 7.04, 17.76], [2.5, 8.35, 18.32], [1.46, 9.66, 18.93], [-3.46, 4.71, 18.99], [-0.06, 6.04, 19.44], [-1.37, 7.97, 19.63], [1.0, 7.52, 20.44], [0.03, 9.5, 20.66], [-6.6, 5.64, 20.78], [-3.96, 4.96, 21.46], [2.58, 6.9, 21.49], [-0.95, 8.21, 22.1], [1.35, 9.37, 22.45], [-4.85, 4.81, 23.01], [-0.45, 6.06, 23.62], [2.16, 7.08, 23.48], [0.3, 8.01, 23.69], [-3.95, 3.82, 24.13], [1.46, 1.52, 6.63], [-2.21, 8.81, 7.3], [5.96, 4.84, 6.97], [3.69, 4.41, 7.97], [-5.05, 6.25, 8.0], [-3.44, 7.55, 8.46], [1.43, 2.84, 8.93], [2.61, 4.14, 9.32], [6.49, 5.36, 9.88], [-5.99, 6.18, 9.89], [-2.52, 7.44, 10.4], [3.62, 3.61, 10.66], [-1.54, 8.96, 11.43], [5.02, 5.1, 11.56], [-4.03, 7.02, 11.71], [-6.44, 6.56, 12.44], [2.5, 2.74, 12.67], [4.02, 4.03, 13.15], [-1.07, 10.67, 13.24], [-2.5, 6.18, 13.8], [-3.57, 7.49, 14.36], [1.52, 2.54, 14.46], [-2.5, 9.62, 14.93], [-6.44, 5.8, 15.17], [5.99, 5.34, 15.89], [-5.01, 7.26, 16.06], [3.49, 3.39, 16.23], [-1.44, 8.73, 16.95], [2.5, 4.91, 17.19], [-5.99, 6.19, 17.67], [-3.57, 7.04, 17.76], [-2.5, 8.35, 18.32], [3.93, 3.84, 18.84], [-0.97, 10.52, 19.04], [-5.06, 5.99, 19.51], [1.25, 2.21, 19.52], [-3.94, 7.48, 20.45], [2.52, 3.56, 20.54], [3.72, 5.39, 20.83], [6.25, 5.03, 21.97], [-2.55, 6.97, 21.81], [1.54, 2.38, 22.08], [3.99, 3.21, 22.63], [5.24, 4.34, 23.28], [-6.07, 6.05, 23.53], [-3.58, 6.54, 23.48], [2.46, 2.14, 23.85], [-1.18, 9.33, 24.44], [3.97, 7.32, 6.63], [0.29, 3.01, 7.3], [0.95, 4.84, 6.97], [-1.32, 4.41, 7.97], [4.97, 6.25, 8.0], [-0.93, 1.76, 8.46], [-3.57, 2.84, 8.93], [-2.4, 4.14, 9.32], [1.48, 5.36, 9.88], [4.03, 6.18, 9.89], [-0.01, 1.65, 10.4], [-1.39, 3.61, 10.66], [0.96, 3.16, 11.43], [0.01, 5.1, 11.56], [-1.52, 1.23, 11.71], [3.57, 6.56, 12.44], [-2.5, 2.74, 12.67], [-0.99, 4.03, 13.15], [1.44, 4.87, 13.24], [0.0, 0.39, 13.8], [-1.07, 1.69, 14.36], [4.02, 8.34, 14.46], [0.0, 3.82, 14.93], [3.57, 5.8, 15.17], [0.99, 5.34, 15.89], [5.01, 7.26, 16.06], [-1.52, 3.39, 16.23], [1.07, 2.93, 16.95], [-2.5, 4.91, 17.19], [4.02, 6.19, 17.67], [-1.07, 1.24, 17.76], [0.0, 2.55, 18.32], [-1.04, 3.85, 18.91], [1.56, 4.8, 19.04], [5.04, 6.0, 19.4], [3.59, 7.88, 19.66], [-1.41, 1.62, 20.42], [-2.43, 3.6, 20.61], [-1.47, 5.56, 20.82], [1.31, 5.06, 21.61], [-0.22, 1.23, 22.09], [4.18, 8.04, 22.05], [-0.92, 3.45, 22.14], [0.21, 4.57, 22.92], [4.25, 5.57, 24.01], [-1.22, 1.52, 23.89], [4.3, 7.66, 24.0], [1.04, 3.74, 24.22], [4.92, 5.41, 44.56], [-0.62, 7.09, 44.16], [-0.63, 9.52, 44.13], [1.95, 8.31, 43.54], [-2.68, 8.29, 43.64], [-1.19, 8.3, 43.52], [-5.01, 5.43, 43.42], [-0.8, 8.28, 42.08], [-4.65, 5.41, 41.98], [-3.18, 5.36, 41.8], [-0.41, 11.2, 41.82], [-5.19, 6.64, 41.33], [-5.27, 4.22, 41.34], [-3.06, 2.57, 40.74], [0.72, 8.27, 39.79], [5.95, 6.63, 39.26], [-1.34, 10.0, 39.27], [-4.22, 5.49, 38.68], [-6.97, 5.6, 38.62], [6.58, 5.46, 38.59], [3.08, 8.45, 38.41], [6.08, 5.41, 37.19], [2.58, 8.39, 37.02], [1.11, 8.25, 36.98], [-1.64, 8.36, 36.92], [3.21, 7.22, 36.34], [-4.53, 3.85, 36.33], [-6.61, 5.52, 35.81], [4.67, 5.52, 34.88], [-0.54, 7.22, 34.35], [-0.77, 9.65, 34.36], [2.12, 8.36, 33.77], [-2.65, 8.25, 33.72], [-1.18, 8.39, 33.68], [-5.19, 5.4, 33.5], [-0.69, 8.45, 32.28], [-4.69, 5.46, 32.1], [-3.22, 5.6, 32.07], [7.05, 5.49, 32.02], [-5.31, 6.63, 31.43], [-5.1, 4.2, 31.42], [-2.99, 2.51, 30.89], [0.61, 8.33, 30.02], [6.02, 6.61, 29.6], [-1.51, 9.98, 29.62], [-4.28, 5.37, 28.92], [0.35, 11.18, 28.64], [6.4, 5.39, 28.84], [2.08, 7.81, 27.96], [5.68, 5.36, 27.55], [2.34, 8.49, 26.67], [1.12, 8.29, 25.79], [-1.64, 8.31, 26.95], [3.51, 7.76, 26.07], [-4.92, 4.11, 26.82], [0.16, 11.18, 25.77], [-2.6, 5.41, 44.56], [-0.62, 1.29, 44.16], [-0.63, 3.72, 44.13], [1.95, 2.52, 43.54], [-2.68, 2.5, 43.64], [-1.19, 2.5, 43.52], [2.51, 5.43, 43.42], [-0.8, 2.49, 42.08], [2.86, 5.41, 41.98], [4.33, 5.36, 41.8], [-0.41, 5.4, 41.82], [2.32, 6.64, 41.33], [2.25, 4.22, 41.34], [-3.06, 8.37, 40.74], [0.72, 2.48, 39.79], [-1.56, 6.63, 39.26], [-1.34, 4.2, 39.27], [3.3, 5.49, 38.68], [0.54, 5.6, 38.62], [-0.93, 5.46, 38.59], [3.08, 2.65, 38.41], [-1.43, 5.41, 37.19], [2.58, 2.6, 37.02], [1.11, 2.45, 36.98], [-1.64, 2.56, 36.92], [-4.3, 7.22, 36.34], [2.98, 3.85, 36.33], [0.91, 5.52, 35.81], [-2.85, 5.52, 34.88], [-0.54, 1.43, 34.35], [-0.77, 3.85, 34.36], [2.12, 2.56, 33.77], [-2.65, 2.45, 33.72], [-1.18, 2.59, 33.68], [2.33, 5.4, 33.5], [-0.69, 2.65, 32.28], [2.82, 5.46, 32.1], [4.3, 5.6, 32.07], [-0.46, 5.49, 32.02], [2.2, 6.63, 31.43], [2.42, 4.2, 31.42], [-3.03, 8.25, 30.9], [0.64, 2.58, 29.84], [-1.64, 6.61, 29.33], [-1.65, 4.22, 28.87], [3.1, 5.47, 28.9], [0.41, 5.35, 29.45], [-0.87, 5.48, 28.72], [-4.16, 7.74, 27.87], [-0.63, 5.77, 27.29], [2.56, 2.55, 26.8], [1.64, 3.54, 27.38], [-0.92, 3.43, 26.11], [1.79, 1.54, 26.0], [3.45, 3.17, 25.76], [2.01, 5.55, 25.68]], "largest_force_eV_per_A": 0.03}, "notes_on_the_results": {"warnings": ["The joined cell has rearranged, moving an atom of O in K₂SO₄ by 1.5 Å, and another search could end elsewhere."]}, "run_times": ["structure search with the learned potential PET-MAD and D3 (256 atoms): 1,731 s on 16 vCPUs (AMD EPYC).", "r²SCAN+rVV10 potentials and edges of a bulk crystal in our DFT code, 2 runs (12 to 28 atoms): 9 to 11 s each on 16 vCPUs (AMD EPYC, Intel Xeon).", "HSE06 band edges of a bulk crystal in our DFT code (12 atoms): 13 s on 16 vCPUs (AMD EPYC).", "HSE06 band edges of a bulk crystal in our DFT code (28 atoms): 6 s on 60 vCPUs (AMD EPYC).", "r²SCAN+rVV10 relaxation of a slab in our DFT code, 7 runs (112 to 256 atoms): 56 to 670 s each on 16 vCPUs (AMD EPYC, Intel Xeon).", "r²SCAN+rVV10 single point of a slab in our DFT code, 7 runs (112 to 256 atoms): 51 to 210 s each on 16 vCPUs (AMD EPYC, Intel Xeon)."]}